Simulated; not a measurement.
{"material": "Fm-3m Th(100) on P4/nmm Bi₂OS₂(001)", "family": "metals on semiconductors and insulators", "design": {"substrate": "Bi2OS2", "film": "Th", "fit": 1}, "method": "Our DFT code. r²SCAN+rVV10 with PAW at 480 eV and a dipole correction, on two stoichiometric slabs that meet at one interface, in vacuum. A metal's slab is about 12 Å thick, and another's about 18 to 22 Å, or less in the densest crystals. The learned potential PET-MAD, with D3, thins the strained film, relaxes each slab's far face, and searches the placings of a few stored endings. It moves a magnetic metal, and some other magnets, only as a whole, and those thin as a usual metal does. For up to three pairs of endings, DFT then relaxes up to 6 Å on each side of the interface, with the rest of the film rigid, and the same atoms of each slab alone. The values are those of the pair with the highest work of separation less the cost of its two cuts, which is the potential's less what the bare slabs gain in DFT. Band edges are the unstrained bulk crystals' in HSE06, plus spin–orbit shifts from r²SCAN in VASP where an element is as heavy as Cu (in a magnet, only with Se, Br, Te or I). They are lined up by the atoms' potentials in each slab's middle, and followed to the interface along any field there. Where a metal's carriers enter r²SCAN's own bands, they are read just behind the relaxed atoms. The crystals were relaxed once beforehand in VASP's r²SCAN+rVV10, and PET-MAD ranked their faces.", "check_against_measurements": {"summary": "The barriers were compared with published measurements on 249 pairs, whatever face was measured and with a pair's two barriers related by its measured gap, and were 0.45 eV off for electrons and 0.53 for holes (root mean square), with the largest misses on wide gaps. Their differences between two substrates under one metal beat predicting none, though for electrons only narrowly without the gaps of over 5 eV, but those between two metals on one substrate didn't: they were 0.44 eV off against 0.38, though 70% of those measured at 0.2 eV or more had the right sign. The works were compared with those of 62 pairs, mostly from liquid drops on ceramics or glass and then raised by 28% (the median by which the solid metals' calculated surface energies exceed their liquids' measured surface tensions), and were 0.76 J/m² too high on average, most of all on nitrides, SiC and diamond, and their differences were worse than predicting none (1.04 against 0.54 J/m²). The dipole is unchecked. Where two metals' barriers were calculated to differ by 0.65 eV or more, the measured difference was typically a third of that, so a ranking of metals is the calculation's, and may not hold in real contacts. The 25 electron barriers that were calculated at 0.6 eV or less, with 1.5 eV or more for holes, were 0.5 eV too low on average. About a fifth of the library was added after this comparison: most of its magnets, ordered alloys and semimetals, every crystal of over 24 atoms, and those with Pr, Nd or a noble gas. Eleven electron barriers with those metals, seven of them Cr's, were then 0.77 eV off, or 0.43 without Cr on BN, which was 2.2 eV too low. Three more were stopped unfinished.", "properties": {"electron barrier": {"bar": "missed, with an error in a change of substrate of 0.63 eV, against a bar of 0.40 and 1.31 for predicting no change", "least_change_taken_as_resolved": "0.65 eV"}, "hole barrier": {"bar": "missed, with an error in a change of substrate of 0.80 eV, against a bar of 0.40 and 1.71 for predicting no change", "least_change_taken_as_resolved": "0.8 eV"}}, "failed": {"a barrier's change between two metals on one substrate": "an error of 0.44 eV, against a bar of 0.40 and 0.38 for predicting no change", "work of separation": "an error in a change of 1.04 J/m², against a bar of 0.45 and 0.54 for predicting no change"}}, "known_limit": "Against measurements of liquid metals on crystals with a gap, this method's works of separation did worse than predicting no change. They are those of ideal, clean faces, and can be many times the measured ones, above all on diamond, SiC and nitrides.", "no_result": "In the learned potential PET-MAD the two crystals' atoms mix at once, so the search found no abrupt interface.", "run_times": ["HSE06 band edges of a bulk crystal in our DFT code (10 atoms): 9 s on 16 vCPUs (AMD EPYC).", "r²SCAN+rVV10 potentials and edges of a bulk crystal in our DFT code (10 atoms): 5 s on 16 vCPUs (AMD EPYC)."]}